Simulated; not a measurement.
{"formula": "SrGdAl3O7", "space_group": "Cmm2", "property": "band gap", "method": {"name": "HSE06, without phonons or spin–orbit coupling", "program": "dft", "known_error": "In our tests on crystals other than halides to which it gave 4 to 6 eV, HSE06 missed 14 measured band gaps by 0.4 eV on average, nearly always too narrow, and 28 edges of absorption by as much, either way."}, "notes": ["HSE06's band edges were sought on its k-mesh, at points where the ground state's bands lie at or near their edges, and where its own levels pointed to a narrower gap. So a place that symmetry doesn't fix is usually taken from those bands, and is only rough.", "HSE06 with spin–orbit coupling isn't set up here for magnets.", "Coordinates of k are in the reciprocal axes of the conventional cell.", "The remaining notes are on the crystal's structure and ground state.", "r²SCAN can choose the wrong magnetic order, or give one to a crystal that really has none."], "caution": "The crystal's structure or ground state is in some doubt; see the notes after the results.", "values": {"band_gap_eV": 5.95, "gap_type": "indirect", "valence_top_at": "near k = (0.68, 0, 0.5)", "conduction_bottom_at": "Γ", "least_direct_gap_eV": 6.18, "least_direct_gap_at": "Γ", "band_gap_with_spin_orbit_eV": null}, "structure": {"cell": {"a": 10.979, "b": 11.11, "c": 5.143}, "sites": [["Sr", "4e", 0, 0.1612, 0], ["Gd", "4d", 0.3395, 0, 0.0239], ["Al", "4c", 0.25, 0.25, 0.5025], ["Al", "4d", 0.1481, 0, 0.4699], ["Al", "4e", 0, 0.3594, 0.5489], ["O", "2a", 0, 0, 0.3545], ["O", "2b", 0, 0.5, 0.7067], ["O", "4d", 0.159, 0, 0.8043], ["O", "4e", 0, 0.3724, 0.2116], ["O", "8f", 0.1258, 0.2905, 0.6956], ["O", "8f", 0.2185, 0.1226, 0.307]], "relaxed_in": "r²SCAN", "starting_structure": "a guess, made by putting other elements into another crystal's structure, and relaxing or resizing it with learned potentials"}, "ground_state": {"method": "r²SCAN", "program": "dft", "energy_above_hull_meV_per_atom": 11, "band_gap_eV": 4.81, "magnetic_order": "antiferromagnetic", "kind_of_order_is_decided_in_this_method": false}, "notes_on_the_results": {"notes": ["The remaining notes are on the crystal's structure and ground state.", "The magnetic order is undecided, since the lowest states are too close to rank with confidence."]}, "run_times": {"this_property": ["HSE06 single point with band energies (24 atoms, 16 k-points, bands at 1 k-point, spin-polarised): 46 s on 16 vCPUs (Intel Xeon)."]}}